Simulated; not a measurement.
{"material": "Pm-3m Ca₃BiN(110) on F-43m CuI(110)", "family": "junctions of semiconductors and insulators", "design": {"substrate": "CuI", "film": "Ca3BiN", "fit": 1}, "method": "One abrupt interface between two stoichiometric slabs in vacuum, at 0 K, with the film strained to the substrate. Indices are on the axes of each space group's standard setting. Each crystal was relaxed beforehand in r²SCAN+rVV10 in VASP. The learned potential PET-MAD ranked its faces and endings, and with D3 chose the arrangement, and but for magnetic metals and some other magnets set the film's thinning and inner displacements and each slab's far face, which DFT holds as they are. r²SCAN+rVV10 in our DFT code (PAW, 480 eV, dipole correction) relaxed up to 6 Å on each side of the interface, and the same atoms of each slab alone, for up to three pairs of endings. The values are those of the pair with the highest work of separation less the cost of its two cuts, which is the potential's less what the bare slabs gain in DFT. Band edges are those of the unstrained bulk crystals in HSE06, plus any spin–orbit shift, lined up by the atoms' potentials in each slab's middle, and followed to the interface along any field there. The spin–orbit shifts of Ca₃BiN are HSE06's own, on that build. They're how far the whole zone's edges move, against the mean potential, when the coupling is turned on. The spin–orbit shifts of CuI are from r²SCAN in VASP.", "check_against_measurements": {"summary": "The valence offsets were compared with published measurements on 103 pairs, whatever face was measured, and the conduction offsets on 40, many of them derived from measured gaps. They were 0.91 and 0.93 eV off (root mean square). Half of the valence offsets were within 0.38 eV, but 19 missed by over 1 eV, and the worst by 3.9 eV. Sorted afterwards, those with a face that is said to be made neutral by a partly filled plane, or with a warning of a field, did no better than predicting no change, and those with a gap of over 6 eV were about 1.2 eV off. The work and the dipole are unchecked. About a fifth of the library was added after this comparison: most of its magnets, ordered alloys and semimetals, every crystal of over 24 atoms, and those with Pr, Nd or a noble gas.", "properties": {"valence offset": {"bar": "missed, with a mean error in a change of 0.92 eV, against a bar of 0.35 and 1.76 for predicting no change", "least_change_taken_as_resolved": "0.95 eV"}, "conduction offset": {"bar": "missed, with a mean error in a change of 0.70 eV, against a bar of 0.35 and 1.42 for predicting no change", "least_change_taken_as_resolved": "0.95 eV"}}}, "known_limit": "Our DFT code often warns that a k-mesh, which is shifted off Γ, lacks the crystal's symmetry. For 107 bulk crystals with that warning, the HSE06 gaps were within 0.1 eV of VASP's. Its effect on the slabs is untested.", "warnings": ["Nothing tests how far the two crystals would react in time, or whether this interface could be grown. Other faces, endings or oxygen contents can give very different values."], "caution": "Some of these results are doubtful; see the notes after them.", "substrate": {"formula": "CuI", "space_group": "F-43m", "lattice_lengths_A": [5.985, 5.985, 5.985], "face": "(110)", "cells_in_the_ending": 1, "outer_planes_before_relaxing": "CuI, CuI at 2.1 Å", "on_the_relaxed_bare_face": "each element's outermost atom lies at a depth of 0.0 Å for I and 1.2 Å for Cu", "hse06_gap_eV": 2.56, "r2scan_rvv10_gap_without_spin_orbit_coupling_eV": 1.67, "spin_orbit_coupling_included": true, "bare_ionisation_energy_eV": 5.46, "bare_electron_affinity_eV": 2.9}, "film": {"formula": "Ca3BiN", "space_group": "Pm-3m", "lattice_lengths_A": [4.877, 4.877, 4.877], "face": "(110)", "cells_in_the_ending": 1, "outer_planes_before_relaxing": "Ca, CaBiN at 1.7 Å (the cut goes through a plane of Ca₂, and leaves it partly filled, with Ca)", "on_the_relaxed_bare_face": "each element's outermost atom lies at a depth of 0.0 Å for Ca, 1.3 Å for Bi and 1.4 Å for N", "note": "The lattice lengths are the unstrained crystal's, and the bare levels the strained film's.", "hse06_gap_eV": 0.6, "r2scan_rvv10_gap_without_spin_orbit_coupling_eV": 0.7, "spin_orbit_coupling_included": true, "bare_ionisation_energy_eV": 1.74, "bare_electron_affinity_eV": 1.13}, "fit": "3 cells of Ca₃BiN(110) on 4 of CuI(110), with [1-11] along [1-10], in 101.3 Å² and 177 atoms; the film is strained by +0.2% and +0.2% in the plane and +0.0% along its normal", "values": {"valence_offset_eV": 2.43, "conduction_offset_eV": 0.48, "work_of_separation_J_per_m2": 0.46, "shortest_distance_across_A": 2.55, "interface_dipole_eV": -1.29, "alignment": "staggered (type II), with the lower conduction edge in CuI and the higher valence edge in Ca₃BiN"}, "standard_errors": {"valence_offset_eV": 0.2, "conduction_offset_eV": 0.2, "interface_dipole_eV": 0.2}, "definitions": {"valence_offset_eV": "The film's valence edge less the substrate's.", "conduction_offset_eV": "The film's conduction edge less the substrate's.", "work_of_separation_J_per_m2": "The energy to part the interface into two relaxed slabs, with the film still strained.", "shortest_distance_across_A": "The shortest distance between an atom of the substrate and one of the film.", "interface_dipole_eV": "How far joining raises the film's levels against the substrate's, from where a common vacuum level puts them.", "standard_errors": "Rough allowances for tied endings, a field in a slab, charge in r²SCAN's bands or a semimetal's gap on the k-mesh. They aren't statistical, and leave out the method's own error."}, "search": ["the learned potential PET-MAD, with D3's dispersion, relaxed 32 placings, and has a work of separation of 0.61 J/m² for this one", "CuI ends, before relaxing and in one cell of its face, in CuI, CuI at 2.1 Å", "Ca₃BiN ends, before relaxing and in one cell of its face, in Ca, CaBiN at 1.7 Å (the cut goes through a plane of Ca₂, and leaves it partly filled, with Ca)"], "other_endings": [], "bonding": "shortest distance across 2.55 Å (Bi–Cu, the film's atom first); contacts within 1.17 times their covalent radii and 0.7 Å of both atoms' shortest: Bi–Cu 1.0 per nm² at 2.55 Å, Ca–I 5.9 per nm² at 3.10–3.43 Å", "structure": {"cell_A": [[8.464, 0.0, 0.0], [0.0, 11.97, 0.0], [0.0, 0.0, 56.0]], "symbols": "Cu I Cu I Cu I Cu I Cu I Cu I Cu I Cu I Cu I Cu I Cu I Cu I Cu I Cu I Cu I Cu I Cu I Cu I Cu I Cu I Cu I Cu I Cu I Cu I Cu I Cu I Cu I Cu I Cu I Cu I Cu I Cu I Cu I Cu I Cu I Cu I Ca Ca Bi N Ca Ca Ca Bi N Ca Ca Ca Bi N Ca Ca Ca Bi N Ca Ca Ca Bi N Ca Ca Ca Bi N Ca Ca Ca Bi N Ca Ca Ca Bi N Ca Ca Ca Bi N Ca Ca Ca Bi N Ca Ca Ca Bi N Ca Ca Ca Bi N Ca Ca Ca Bi N Ca Ca Ca Bi N Ca Ca Ca Bi N Ca Ca Ca Bi N Ca Ca Ca Bi N Ca Ca Ca Bi N Ca Ca Ca Bi N Ca Ca Ca Bi N Ca Ca Ca Bi N Ca", "substrate_atoms": 72, "positions_from_the_learned_potential_A": [[8.45, 0.67, 7.96], [2.1, 1.43, 6.77], [2.14, 2.72, 8.95], [0.01, 4.35, 9.08], [0.01, 11.93, 11.08], [2.12, 1.45, 11.21], [2.12, 2.99, 13.28], [0.0, 4.49, 13.28], [0.0, 0.0, 15.4], [2.12, 1.5, 15.4], [2.12, 2.99, 17.51], [0.0, 4.49, 17.51], [8.46, 11.92, 19.79], [2.14, 1.35, 19.5], [2.0, 2.76, 21.6], [8.41, 4.33, 21.74], [0.2, 1.06, 22.15], [2.31, 1.48, 23.81], [8.45, 6.65, 7.96], [2.1, 7.42, 6.77], [2.14, 8.7, 8.95], [0.01, 10.33, 9.08], [0.01, 5.94, 11.08], [2.12, 7.43, 11.21], [2.12, 8.98, 13.28], [0.0, 10.47, 13.28], [0.0, 5.99, 15.4], [2.12, 7.48, 15.4], [2.12, 8.98, 17.51], [0.0, 10.47, 17.51], [8.42, 5.94, 19.69], [2.12, 7.4, 19.55], [2.3, 8.74, 21.76], [0.08, 10.35, 21.84], [8.01, 7.02, 21.91], [1.61, 7.13, 23.67], [4.21, 0.67, 7.96], [6.33, 1.43, 6.77], [6.37, 2.72, 8.95], [4.25, 4.35, 9.08], [4.24, 11.93, 11.08], [6.35, 1.45, 11.21], [6.35, 2.99, 13.28], [4.23, 4.49, 13.28], [4.23, 0.0, 15.4], [6.35, 1.5, 15.4], [6.35, 2.99, 17.51], [4.23, 4.49, 17.51], [4.22, 11.77, 19.75], [6.3, 1.35, 19.55], [6.54, 2.6, 21.76], [4.24, 4.15, 21.72], [3.55, 11.21, 24.65], [6.44, 1.17, 23.93], [4.21, 6.65, 7.96], [6.33, 7.42, 6.77], [6.37, 8.7, 8.95], [4.25, 10.33, 9.08], [4.24, 5.94, 11.08], [6.35, 7.43, 11.21], [6.35, 8.98, 13.28], [4.23, 10.47, 13.28], [4.23, 5.99, 15.4], [6.35, 7.48, 15.4], [6.35, 8.98, 17.51], [4.23, 10.47, 17.51], [4.2, 5.86, 19.81], [6.29, 7.44, 19.55], [6.37, 8.93, 21.7], [4.23, 10.43, 21.99], [3.8, 6.69, 22.26], [5.98, 7.2, 23.63], [0.69, 11.87, 49.23], [6.07, 0.71, 47.91], [3.31, 10.73, 47.89], [7.74, 10.87, 47.87], [6.12, 9.72, 46.36], [0.49, 11.73, 46.04], [3.4, 10.79, 44.46], [6.16, 0.78, 44.45], [4.8, 8.79, 44.45], [0.56, 11.78, 42.76], [6.2, 9.79, 42.76], [6.2, 0.81, 41.03], [3.38, 10.78, 41.03], [7.61, 10.78, 41.03], [6.2, 9.79, 39.31], [0.56, 11.78, 39.31], [3.38, 10.78, 37.58], [6.2, 0.81, 37.58], [4.79, 8.79, 37.58], [0.56, 11.78, 35.86], [6.2, 9.79, 35.86], [6.2, 0.81, 34.13], [3.38, 10.78, 34.13], [7.61, 10.78, 34.13], [6.2, 9.79, 32.41], [0.56, 11.78, 32.41], [3.39, 10.8, 30.69], [6.13, 0.77, 30.73], [4.78, 8.81, 30.74], [0.46, 11.76, 29.05], [6.16, 9.71, 28.78], [6.03, 0.75, 27.19], [3.28, 10.76, 27.21], [7.7, 10.82, 27.31], [0.47, 11.86, 25.76], [3.51, 7.88, 49.23], [0.43, 8.69, 47.91], [6.13, 6.74, 47.89], [2.1, 6.88, 47.87], [0.48, 5.73, 46.36], [3.31, 7.74, 46.04], [6.22, 6.8, 44.46], [0.51, 8.76, 44.45], [7.62, 4.8, 44.45], [3.38, 7.79, 42.76], [0.56, 5.8, 42.76], [0.56, 8.79, 41.03], [6.2, 6.79, 41.03], [1.97, 6.79, 41.03], [0.56, 5.8, 39.31], [3.38, 7.79, 39.31], [6.2, 6.79, 37.58], [0.56, 8.79, 37.58], [7.61, 4.8, 37.58], [3.38, 7.79, 35.86], [0.56, 5.8, 35.86], [0.56, 8.79, 34.13], [6.2, 6.79, 34.13], [1.97, 6.79, 34.13], [0.56, 5.8, 32.41], [3.38, 7.79, 32.41], [6.23, 6.81, 30.73], [0.55, 8.79, 30.73], [7.62, 4.8, 30.78], [3.33, 7.69, 29.13], [0.49, 5.73, 28.82], [0.44, 8.65, 27.16], [6.13, 6.69, 27.49], [2.12, 6.88, 27.35], [3.62, 7.87, 25.93], [6.33, 3.89, 49.23], [3.25, 4.7, 47.91], [0.49, 2.75, 47.89], [4.92, 2.89, 47.87], [3.3, 1.74, 46.36], [6.13, 3.75, 46.04], [0.58, 2.81, 44.46], [3.33, 4.77, 44.45], [1.98, 0.81, 44.45], [6.2, 3.8, 42.76], [3.38, 1.8, 42.76], [3.38, 4.8, 41.03], [0.56, 2.8, 41.03], [4.79, 2.8, 41.03], [3.38, 1.8, 39.31], [6.2, 3.8, 39.31], [0.56, 2.8, 37.58], [3.38, 4.8, 37.58], [1.97, 0.81, 37.58], [6.2, 3.8, 35.86], [3.38, 1.8, 35.86], [3.38, 4.8, 34.13], [0.56, 2.8, 34.13], [4.79, 2.8, 34.13], [3.38, 1.8, 32.41], [6.2, 3.8, 32.41], [0.56, 2.81, 30.7], [3.33, 4.76, 30.77], [1.98, 0.79, 30.72], [6.14, 3.76, 29.1], [3.29, 1.79, 28.81], [3.21, 4.69, 27.21], [0.45, 2.76, 27.4], [4.89, 2.91, 27.31], [6.31, 3.86, 25.85]], "relaxed_positions_A": [[8.45, 0.67, 7.96], [2.1, 1.43, 6.77], [2.14, 2.72, 8.95], [0.01, 4.35, 9.08], [0.01, 11.93, 11.08], [2.12, 1.45, 11.21], [2.12, 2.99, 13.28], [0.0, 4.49, 13.28], [0.0, 0.0, 15.4], [2.12, 1.5, 15.4], [2.12, 2.99, 17.51], [0.0, 4.49, 17.51], [8.45, 12.0, 19.89], [2.14, 1.35, 19.47], [1.95, 2.72, 21.62], [8.4, 4.33, 21.71], [0.16, 1.03, 22.38], [2.34, 1.45, 23.8], [8.45, 6.65, 7.96], [2.1, 7.42, 6.77], [2.14, 8.7, 8.95], [0.01, 10.33, 9.08], [0.01, 5.94, 11.08], [2.12, 7.43, 11.21], [2.12, 8.98, 13.28], [0.0, 10.47, 13.28], [0.0, 5.99, 15.4], [2.12, 7.48, 15.4], [2.12, 8.98, 17.51], [0.0, 10.47, 17.51], [8.4, 5.99, 19.72], [2.11, 7.4, 19.53], [2.29, 8.71, 21.76], [0.08, 10.32, 21.81], [8.05, 7.0, 22.04], [1.68, 7.12, 23.7], [4.21, 0.67, 7.96], [6.33, 1.43, 6.77], [6.37, 2.72, 8.95], [4.25, 4.35, 9.08], [4.24, 11.93, 11.08], [6.35, 1.45, 11.21], [6.35, 2.99, 13.28], [4.23, 4.49, 13.28], [4.23, 0.0, 15.4], [6.35, 1.5, 15.4], [6.35, 2.99, 17.51], [4.23, 4.49, 17.51], [4.2, 11.76, 19.78], [6.28, 1.36, 19.53], [6.57, 2.55, 21.78], [4.22, 4.15, 21.7], [3.61, 11.32, 24.8], [6.4, 1.14, 23.92], [4.21, 6.65, 7.96], [6.33, 7.42, 6.77], [6.37, 8.7, 8.95], [4.25, 10.33, 9.08], [4.24, 5.94, 11.08], [6.35, 7.43, 11.21], [6.35, 8.98, 13.28], [4.23, 10.47, 13.28], [4.23, 5.99, 15.4], [6.35, 7.48, 15.4], [6.35, 8.98, 17.51], [4.23, 10.47, 17.51], [4.18, 5.88, 19.83], [6.26, 7.43, 19.52], [6.37, 8.86, 21.71], [4.24, 10.38, 21.93], [3.88, 6.68, 22.38], [6.04, 7.23, 23.71], [0.7, 11.87, 49.29], [6.08, 0.71, 47.97], [3.32, 10.73, 47.95], [7.75, 10.87, 47.93], [6.13, 9.72, 46.42], [0.5, 11.73, 46.1], [3.41, 10.79, 44.52], [6.16, 0.77, 44.51], [4.8, 8.79, 44.51], [0.57, 11.78, 42.82], [6.21, 9.78, 42.82], [6.21, 0.8, 41.09], [3.39, 10.78, 41.09], [7.62, 10.78, 41.09], [6.21, 9.78, 39.37], [0.57, 11.78, 39.37], [3.39, 10.78, 37.64], [6.21, 0.8, 37.64], [4.8, 8.78, 37.64], [0.57, 11.78, 35.92], [6.21, 9.78, 35.92], [6.21, 0.8, 34.19], [3.39, 10.78, 34.19], [7.62, 10.78, 34.19], [6.21, 9.78, 32.47], [0.57, 11.78, 32.47], [3.4, 10.79, 30.79], [6.15, 0.77, 30.76], [4.79, 8.8, 30.76], [0.47, 11.76, 29.12], [6.15, 9.7, 28.87], [6.06, 0.75, 27.31], [3.29, 10.75, 27.26], [7.71, 10.83, 27.36], [0.49, 11.87, 25.85], [3.52, 7.88, 49.29], [0.44, 8.69, 47.97], [6.14, 6.74, 47.95], [2.1, 6.88, 47.93], [0.48, 5.73, 46.42], [3.32, 7.74, 46.1], [6.23, 6.8, 44.52], [0.52, 8.75, 44.51], [7.63, 4.8, 44.51], [3.39, 7.79, 42.82], [0.57, 5.79, 42.82], [0.57, 8.78, 41.09], [6.21, 6.79, 41.09], [1.98, 6.79, 41.09], [0.57, 5.79, 39.37], [3.39, 7.79, 39.37], [6.21, 6.79, 37.64], [0.57, 8.78, 37.64], [7.62, 4.79, 37.64], [3.39, 7.79, 35.92], [0.57, 5.79, 35.92], [0.57, 8.78, 34.19], [6.21, 6.79, 34.19], [1.98, 6.79, 34.19], [0.57, 5.79, 32.47], [3.39, 7.79, 32.47], [6.23, 6.79, 30.77], [0.55, 8.78, 30.74], [7.62, 4.8, 30.8], [3.34, 7.68, 29.19], [0.49, 5.72, 28.88], [0.43, 8.65, 27.26], [6.14, 6.68, 27.48], [2.13, 6.89, 27.38], [3.6, 7.88, 26.01], [6.34, 3.89, 49.29], [3.26, 4.7, 47.97], [0.5, 2.75, 47.95], [4.92, 2.89, 47.93], [3.31, 1.74, 46.42], [6.14, 3.75, 46.1], [0.58, 2.81, 44.52], [3.34, 4.76, 44.51], [1.98, 0.81, 44.51], [6.21, 3.8, 42.82], [3.39, 1.8, 42.82], [3.39, 4.79, 41.09], [0.57, 2.8, 41.09], [4.8, 2.8, 41.09], [3.39, 1.8, 39.37], [6.21, 3.8, 39.37], [0.57, 2.8, 37.64], [3.39, 4.79, 37.64], [1.98, 0.8, 37.64], [6.21, 3.8, 35.92], [3.39, 1.8, 35.92], [3.39, 4.79, 34.19], [0.57, 2.8, 34.19], [4.8, 2.8, 34.19], [3.39, 1.8, 32.47], [6.21, 3.8, 32.47], [0.57, 2.81, 30.75], [3.35, 4.76, 30.78], [1.99, 0.78, 30.75], [6.15, 3.76, 29.15], [3.28, 1.79, 28.87], [3.24, 4.69, 27.28], [0.46, 2.74, 27.41], [4.9, 2.9, 27.36], [6.33, 3.84, 25.91]], "largest_force_eV_per_A": 0.032}, "notes_on_the_results": {"warnings": ["Ca₃BiN's bare levels, and so the dipole, are those of its partly filled plane, and may be far from a real surface's. So may the line-up, where the crystals hardly bond.", "In r²SCAN's narrower gaps the two crystals' bands overlap, so charge that passes between them may make the offsets too small.", "The joined cell has rearranged, moving an atom of Cu in CuI by 2.1 Å, and another search could end elsewhere.", "Alone, the slab of CuI has rearranged, moving an atom of Cu by 1.4 Å. Its bare levels are that slab's, and the work is measured against it.", "The comparison with measurements had no search of the whole zone, and took every spin–orbit shift from r²SCAN, so it doesn't test how the edges of Ca₃BiN are found here."]}, "run_times": ["structure search with the learned potential PET-MAD and D3 (177 atoms): 417 s on 16 vCPUs (AMD EPYC).", "r²SCAN+rVV10 potentials and edges of a bulk crystal in our DFT code, 2 runs (2 to 5 atoms): 5 to 13 s each on 16 vCPUs (AMD EPYC, Intel Xeon).", "HSE06 band edges of a bulk crystal in our DFT code, 2 runs (2 to 5 atoms): 7 s each on 16 vCPUs (AMD EPYC).", "r²SCAN+rVV10 relaxation of a slab in our DFT code, 3 runs (72 to 177 atoms): 157 to 2,825 s each on 16 vCPUs (Intel Xeon).", "r²SCAN+rVV10 single point of a slab in our DFT code, 3 runs (72 to 177 atoms): 145 to 977 s each on 16 vCPUs (Intel Xeon).", "HSE06 band edges of CuI, at listed points and over the zone, in our DFT code (2 atoms): 8 s on 16 vCPUs (AMD EPYC).", "HSE06 band edges of Ca₃BiN, at listed points and over the zone, in our DFT code (5 atoms): 8 s on 16 vCPUs (AMD EPYC).", "HSE06 band edges of Ca₃BiN over the zone, without and with spin–orbit coupling, each started from r²SCAN, in our DFT code (5 atoms): 58 s on 16 vCPUs (Intel Xeon)."]}